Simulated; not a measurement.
{"formula": "Cs2TcH9", "space_group": "P-62m", "property": "orbital make-up of the electronic states", "method": {"name": "r²SCAN, with Löwdin's projections of the states", "program": "our DFT code", "known_error": "In our tests on 61 crystals, our DFT code and VASP agreed within 0.05 eV on a centre and 1 point on a share nine times in ten, but another choice of orbitals often changes a share by 10 to 60% of itself, and typically moves a centre by 0.1 eV, or by 0.3 for an early metal's d and 0.7 for a metal's p."}, "notes": ["Our DFT code projects the states on free atoms' orbitals, made orthogonal by Löwdin's method, and our own script averages over energy, so counts and shares are approximate.", "A shell's centre is the mean energy of the middle 80% of its filled states, over all its element's atoms, and its marks are the means around their 10% and 90% points. Its count includes its share of the bonds, so a formally empty shell has one too.", "Energies are from the valence-band top, and states are counted down to −12 eV, or −17 for Cs 5p. A shell may have gaps between its marks, so its centre is a mean and needn't be a level. Weight in a distant band can pull a mark far out, and the centre too.", "The shares of the highest filled and the lowest empty state are means over any states that are degenerate with them. Those within 0.3 eV can differ, since a flatter band nearby can outweigh that state.", "The empty d shell of Cs isn't projected on, so the other atoms' shares take in part of that weight.", "These states are calculated without spin–orbit coupling, which would split Cs 5p.", "The remaining notes are on the crystal's structure and ground state.", "The gap in r²SCAN is typically 20 to 30% too narrow, by our tests."], "caution": "Some of these results are doubtful; see the notes after them.", "structure": {"cell": {"a": 10.442, "c": 6.062}, "sites": [["Cs", "3f", 0.4101, 0, 0], ["Cs", "3g", 0.739, 0, 0.5], ["Tc", "1a", 0, 0, 0], ["Tc", "2d", "1/3", "2/3", 0.5], ["H", "3f", 0.8415, 0, 0], ["H", "6i", 0.1147, 0, 0.1938], ["H", "6k", 0.1599, 0.529, 0.5], ["H", "12l", 0.236, 0.6924, 0.3011]], "relaxed_in": "r²SCAN", "starting_structure": "a guess, made by putting other elements into another crystal's structure, and relaxing or resizing it with learned potentials"}, "values": {"filled_shells": {"Cs 5p": {"electrons_per_atom": 6.0, "centre_eV": -6.48, "lower_mark_eV": -6.8, "upper_mark_eV": -5.9}, "Tc 4d": {"electrons_per_atom": 6.2, "centre_eV": -1.18, "lower_mark_eV": -1.8, "upper_mark_eV": -0.2}, "H 1s": {"electrons_per_atom": 1.2, "centre_eV": -1.1, "lower_mark_eV": -3.8, "upper_mark_eV": -0.1}}, "shares_within_0.3_eV_of_the_valence_band_top_percent": {"H 1s": 70, "Tc 4d": 23, "the rest": 8}, "shares_within_0.3_eV_of_the_conduction_band_bottom_percent": {"H 1s": 29, "Tc 4d": 21, "the rest": 50}, "shares_of_the_highest_filled_state_percent": {"H 1s": 76, "Tc 4d": 17, "the rest": 6}, "shares_of_the_lowest_empty_state_percent": {"H 1s": 24, "Tc 4d": 21, "the rest": 54}}, "ground_state": {"method": "r²SCAN", "program": "our DFT code", "energy_above_hull_meV_per_atom": 0, "magnetic_order": "none"}, "notes_on_the_results": {"notes": ["The highest energy at which Cs 5p holds most of the states is −6.15 eV, and the next band begins 1.55 eV above that.", "The rest of the states lies in shells that aren't named, such as most elements' outer s, or in no orbital, as between the atoms. At the conduction-band bottom it is so large that the named shells are a poor description. Most metals' empty p shells aren't projected on, so their neighbours' counts and shares take in part of that weight.", "The remaining notes are on the crystal's structure and ground state.", "The crystal's relaxation began in space group Pm with 36 atoms in the primitive cell, and ended within 0.03 Å of the higher symmetry of space group P-62m."]}, "run_times": {"this_property": ["Our DFT code, r²SCAN single point with density of states (36 atoms, 36 k-points, 324-point k-mesh for the density of states): 75 s on 16 vCPUs (Intel Xeon)."]}}